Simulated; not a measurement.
{"property": "how strain changes a point defect's energies", "host": "wurtzite AlN", "formula": "AlN", "defect": "Hf on a site of Al paired with Zn on a site of Al", "symbol": "Hf_Al–Zn_Al", "method": "Plane-wave PAW DFT, in a supercell of 300 sites with one k-point at Γ, Gaussian smearing of 0.01 eV and no symmetry, at 0 K and without vibrations, dispersion or spin–orbit coupling. Each charge starts from its own lowest site, structure and spin, which a search of many sites, rebonded shapes and random moves had found in r²SCAN and HSE06, without strain and with an older build. HSE06 relaxed the atoms to 0.005 eV/Å without strain, and to 0.01 at each strain of the series. DD-r²SCAN and r²SCAN each moved the atoms again, without strain. Each method has its own lattice and elastic constants, and its cutoff's middle is 510 eV in HSE06, 570 eV in DD-r²SCAN and 570 eV in r²SCAN. DD-r²SCAN is a dielectric-dependent global hybrid on r²SCAN, whose 23.6% of exact exchange is the inverse of r²SCAN's optical permittivity. G₀W₀ gives only the slope of the host's gap, on r²SCAN's orbitals and lattice and among 6×6×2 k-points, and warned that its gap or screening isn't converged. Each relaxed cell was searched for lower electronic states, with an open shell's net spin held. A strained one starts from the unstrained structure and magnetic order, so another form may come lower under strain. Dipoles come from the stress less the perfect supercell's, averaged over the defect's own symmetry. Charged formation energies have Kumagai and Oba's correction, with r²SCAN's static permittivity and its slope in the strain. Their dipoles take the band edge's own slope, in place of the program's estimated offset.", "known_error": "Against measurements, and as a share of their mean size, HSE06 missed the volumes of 12 dopants in Si, Ge, GaAs and diamond by 20% on average, the pressure shifts of 16 levels in Si, Ge, GaAs and InP by 19%, and the traceless dipoles of 6 defects in Si and diamond by 26%, with every clear sign right. Most of those levels' shifts are largely the band's own. No other host was checked, and so no oxide or nitride.", "definitions": "Strain and stress are positive in tension. The conventional cell's a lies along x and its b in the plane of x and y, and tensors are listed as xx, yy, zz, yz, xz and xy. The elastic dipole is minus the formation energy's slope in the strain, with the atoms' chemical potentials fixed. The relaxation volume is that energy's slope in the pressure, where 1 Å³ is 6.24 meV/GPa. It's the crystal's change of volume at a fixed number of sites. An atom's listed neighbours are only its nearest, and may leave out bonds that are over about a tenth longer. A charged defect's values depend on where its electrons go, and have the Fermi level tied to the valence band's top unless they name the conduction band. Where a strain splits either edge, dipoles and slopes take its mean, while the series takes the highest valence state and the lowest conduction one. Under biaxial strain the crystal is a film on the named plane with a free face, and under uniaxial stress a bar along the named direction with free sides, both by linear elasticity. Slopes are for the printed orientation under each equivalent plane or direction. The series takes at each sign the one that lowers the energy most, as if the defect could turn. Each charge is oriented and turned by itself, so the difference of two charges' printed slopes needn't be a level's. The values hold only for the printed form and its copies under the host's symmetry. Any form on an unlike site or along an unlike bond (basal instead of along c, or the reverse) wasn't strained, though it can lie close in energy and have slopes of the other sign.", "notes": [], "host_crystal": {"space_group": "P6_3mc", "a_b_c_Å": {"HSE06": [3.105, 3.105, 4.968], "DD-r²SCAN": [3.094, 3.094, 4.951], "r²SCAN": [3.107, 3.107, 4.979]}, "volume_per_atom_Å3": {"HSE06": 10.37, "DD-r²SCAN": 10.26, "r²SCAN": 10.41}, "bulk_modulus_GPa": {"HSE06": 212, "DD-r²SCAN": 220, "r²SCAN": 210}, "elastic_constants_in_HSE06_GPa": {"C11": 406, "C12": 140, "C13": 110, "C33": 381, "C44": 123, "C66": 133}, "band_gap_eV": {"HSE06": 5.62, "DD-r²SCAN": 6.79, "r²SCAN": 4.91}, "gap_under_pressure_meV_per_GPa": {"HSE06": 43.7, "DD-r²SCAN": 43.8, "r²SCAN": 42.1, "G₀W₀": 47.5}, "dipole_to_add_per_unit_charge_for_the_conduction_band_in_HSE06_eV": [12.2, 12.2, 4.4, 0.0, 0.0, 0.0]}, "states": [{"charge": 1, "net_spin_μB": 1, "structure_in_HSE06": {"point_group_within_0.04_Å": "m", "in_words": "One Zn has 3 N at 1.96 to 2.00 Å and 1 N at 2.18 Å, and lies on a site of Al, which in the perfect crystal has 4 neighbours at a mean 1.89 Å. One Hf has 4 N at 2.02 to 2.03 Å, and lies on a site of Al, which in the perfect crystal has 4 neighbours at a mean 1.89 Å. The largest moments, in μB, are 0.52 on N.", "nearest_atoms_Å": ["Hf 0.80 0.46 -1.23", "Zn -0.80 -0.46 1.23", "N -2.41 0.52 0.72", "N -0.76 -2.35 0.72", "N 0.89 0.52 0.79", "N 0.80 2.40 -1.80", "N 2.48 -0.51 -1.80", "N -0.89 -0.51 -1.78", "N -0.76 -0.44 3.41"]}, "Bader_charges_and_volumes_in_HSE06": "Zn +1.11 e and 10.2 Å³; Hf +2.38 e and 11.2 Å³; the perfect host's Al +2.48 e and 3.7 Å³; the perfect host's N -2.48 e and 17.0 Å³", "elastic_dipole_eV": {"HSE06": [16.2, 16.2, 14.8, 0.2, 0.4, 0.0], "DD-r²SCAN": [16.8, 16.9, 15.6, 0.3, 0.5, 0.0], "r²SCAN": [15.3, 15.4, 13.4, 0.1, 0.1, -0.1]}, "relaxation_volume_Å3": {"HSE06": 11.9, "DD-r²SCAN": 11.9, "r²SCAN": 11.2}, "relaxation_volume_with_the_Fermi_level_at_the_conduction_band_Å3": {"HSE06": 18.9, "DD-r²SCAN": 18.9, "r²SCAN": 17.9}, "slopes_of_the_formation_energy": {"meV_per_%_of_biaxial_strain": {"(0 0 1)": {"HSE06": -238, "DD-r²SCAN": -248, "r²SCAN": -232}}, "meV_per_%_of_strain_under_uniaxial_stress": {"[1 0 0], [1 1 0]": {"HSE06": -84, "DD-r²SCAN": -88, "r²SCAN": -82}, "[0 1 0]": {"HSE06": -85, "DD-r²SCAN": -89, "r²SCAN": -84}}}}, {"charge": 0, "net_spin_μB": 0, "structure_in_HSE06": {"point_group_within_0.1_Å": "m", "in_words": "One Zn has 4 N at 2.01 to 2.06 Å, and lies on a site of Al, which in the perfect crystal has 4 neighbours at a mean 1.89 Å. One Hf has 4 N at 2.00 to 2.03 Å, and lies on a site of Al, which in the perfect crystal has 4 neighbours at a mean 1.89 Å.", "nearest_atoms_Å": ["Hf 0.79 0.46 -1.29", "Zn -0.79 -0.46 1.29", "N 0.92 0.53 0.70", "N -2.40 0.52 0.61", "N -0.74 -0.43 3.30", "N -0.75 -2.34 0.61", "N 0.80 2.40 -1.88", "N 2.48 -0.51 -1.88", "N -0.90 -0.52 -1.89"]}, "Bader_charges_and_volumes_in_HSE06": "Zn +1.10 e and 10.1 Å³; Hf +2.37 e and 11.2 Å³", "elastic_dipole_eV": {"HSE06": [17.5, 17.3, 11.7, 0.6, 1.0, 0.2], "DD-r²SCAN": [18.1, 17.9, 11.9, 0.6, 1.0, 0.2], "r²SCAN": [16.8, 16.6, 11.4, 0.6, 1.0, 0.2]}, "relaxation_volume_Å3": {"HSE06": 11.5, "DD-r²SCAN": 11.4, "r²SCAN": 11.2}, "slopes_of_the_formation_energy": {"meV_per_%_of_biaxial_strain": {"(0 0 1)": {"HSE06": -281, "DD-r²SCAN": -292, "r²SCAN": -271}}, "meV_per_%_of_strain_under_uniaxial_stress": {"[1 0 0], [1 1 0]": {"HSE06": -101, "DD-r²SCAN": -105, "r²SCAN": -98}, "[0 1 0]": {"HSE06": -97, "DD-r²SCAN": -102, "r²SCAN": -94}}}}, {"charge": -1, "net_spin_μB": 1, "structure_in_HSE06": {"point_group_within_0.04_Å": "m", "in_words": "One Hf has 4 N at 2.04 to 2.13 Å, and lies 0.18 Å from a site of Al, which in the perfect crystal has 4 neighbours at a mean 1.89 Å. One Zn has 4 N at 2.00 to 2.05 Å, and lies on a site of Al, which in the perfect crystal has 4 neighbours at a mean 1.89 Å. The largest moments, in μB, are 0.34 on Hf.", "nearest_atoms_Å": ["Zn 0.85 0.49 -1.17", "Hf -0.85 -0.49 1.17", "N 2.47 -0.49 -1.80", "N 0.81 2.38 -1.80", "N -2.46 0.61 0.60", "N -0.70 -2.44 0.60", "N 0.92 0.53 0.88", "N -0.86 -0.50 -1.72", "N -0.72 -0.42 3.30"]}, "Bader_charges_and_volumes_in_HSE06": "Hf +2.05 e and 12.7 Å³; Zn +1.09 e and 10.1 Å³", "elastic_dipole_eV": {"HSE06": [22.7, 22.6, 9.1, 0.5, 0.8, 0.1], "DD-r²SCAN": [23.4, 23.3, 9.3, 0.5, 0.8, 0.1], "r²SCAN": [21.9, 21.8, 8.8, 0.5, 0.8, 0.1]}, "relaxation_volume_Å3": {"HSE06": 13.3, "DD-r²SCAN": 13.1, "r²SCAN": 13.0}, "relaxation_volume_with_the_Fermi_level_at_the_conduction_band_Å3": {"HSE06": 6.3, "DD-r²SCAN": 6.1, "r²SCAN": 6.2}, "slopes_of_the_formation_energy": {"meV_per_%_of_biaxial_strain": {"(0 0 1)": {"HSE06": -401, "DD-r²SCAN": -414, "r²SCAN": -388}}, "meV_per_%_of_strain_under_uniaxial_stress": {"[1 0 0], [1 1 0]": {"HSE06": -143, "DD-r²SCAN": -148, "r²SCAN": -139}, "[0 1 0]": {"HSE06": -141, "DD-r²SCAN": -146, "r²SCAN": -136}}}}], "levels": [{"transition": "(+1/0)", "above_the_valence_band_eV": {"HSE06": 0.4, "DD-r²SCAN": 0.89, "r²SCAN": 0.08}, "growth_of_its_distance_from_the_valence_band_meV_per_GPa": {"HSE06": -2, "DD-r²SCAN": -3, "r²SCAN": 0}, "growth_of_its_distance_from_the_conduction_band_meV_per_GPa": {"HSE06": 46, "DD-r²SCAN": 47, "r²SCAN": 42}}, {"transition": "(0/-1)", "notes": ["These charges' lowest forms are different centres, on unlike sites, along unlike axes or with their parts exchanged. So this level and its shifts hold only if the defect can move from one to the other."], "above_the_valence_band_eV": {"HSE06": 5.37, "DD-r²SCAN": 5.91, "r²SCAN": 4.77}, "growth_of_its_distance_from_the_valence_band_meV_per_GPa": {"HSE06": 11, "DD-r²SCAN": 11, "r²SCAN": 11}, "growth_of_its_distance_from_the_conduction_band_meV_per_GPa": {"HSE06": 33, "DD-r²SCAN": 33, "r²SCAN": 31}}], "agreement_of_the_methods": "Each of the defect's volumes and slopes has 3 methods. Of the 17 that aren't close to zero, they agree on every sign, and their range is a median 6% of the largest size. They agree on the order of the charges' volumes.", "series_in_HSE06": {"hydrostatic_pressure": {"volume_change_%": [-1.5, 0.0, 1.5], "pressure_GPa": [3.27, 0.0, -3.08], "band_gap_eV": [5.761, 5.623, 5.485], "charge_+1": {"change_in_formation_energy_meV": [238, 0, -233], "the_same_at_the_conduction_band_meV": [376, 0, -370], "mean_distance_from_Zn_to_its_4_nearest_N_Å": [2.009, 2.024, 2.039], "mean_distance_from_Hf_to_its_4_nearest_N_Å": [2.018, 2.024, 2.031]}, "charge_0": {"change_in_formation_energy_meV": [232, 0, -226], "mean_distance_from_Zn_to_its_4_nearest_N_Å": [2.008, 2.021, 2.032], "mean_distance_from_Hf_to_its_4_nearest_N_Å": [2.016, 2.023, 2.029]}, "charge_-1": {"change_in_formation_energy_meV": [265, 0, -261], "mean_distance_from_Hf_to_its_4_nearest_N_Å": [2.062, 2.068, 2.074], "mean_distance_from_Zn_to_its_4_nearest_N_Å": [2.012, 2.024, 2.036]}, "(+1/0)_above_the_valence_band_eV": [0.398, 0.404, 0.411], "(0/-1)_between_different_centres_above_the_valence_band_eV": [5.399, 5.366, 5.33]}, "biaxial_strain_on_(0 0 1)": {"strain_%": [-2.0, -1.0, 0.0, 1.0, 2.0], "stress_GPa": [-10.51, -5.05, 0.0, 4.65, 8.92], "volume_change_per_unit_strain": 1.42, "band_gap_eV": [6.014, 5.84, 5.623, 5.405, 5.189], "rise_of_the_valence_top_beyond_its_mean_slope_meV": [28, -2, 0, -4, -15], "charge_+1": {"change_in_formation_energy_meV": [494, 234, 0, -242, -490], "the_same_at_the_conduction_band_meV": [886, 451, 0, -460, -923], "mean_distance_from_Zn_to_its_4_nearest_N_Å": [1.998, 2.011, 2.024, 2.037, 2.05], "mean_distance_from_Hf_to_its_4_nearest_N_Å": [2.009, 2.017, 2.024, 2.033, 2.042]}, "charge_0": {"change_in_formation_energy_meV": [552, 279, 0, -282, -566], "mean_distance_from_Zn_to_its_4_nearest_N_Å": [1.994, 2.007, 2.021, 2.034, 2.048], "mean_distance_from_Hf_to_its_4_nearest_N_Å": [2.007, 2.014, 2.023, 2.031, 2.04]}, "charge_-1": {"change_in_formation_energy_meV": [754, 399, 0, -401, -800], "mean_distance_from_Hf_to_its_4_nearest_N_Å": [2.045, 2.057, 2.068, 2.08, 2.092], "mean_distance_from_Zn_to_its_4_nearest_N_Å": [1.998, 2.011, 2.024, 2.037, 2.051]}, "(+1/0)_above_the_valence_band_eV": [0.462, 0.449, 0.404, 0.364, 0.328], "(0/-1)_between_different_centres_above_the_valence_band_eV": [5.567, 5.485, 5.366, 5.247, 5.131]}, "uniaxial_stress_along_[1 0 0]_unless_another_is_named": {"strain_%": [-1.0, 0.0, 1.0], "stress_GPa": [-3.53, 0.0, 3.35], "volume_change_per_unit_strain": 0.51, "band_gap_eV": [5.698, 5.623, 5.544], "charge_+1": {"direction": ["[1 0 0]", null, "[0 1 0]"], "change_in_formation_energy_meV": [81, 0, -88], "the_same_at_the_conduction_band_meV": [157, 0, -167], "mean_distance_from_Zn_to_its_4_nearest_N_Å": [2.019, 2.024, 2.029], "mean_distance_from_Hf_to_its_4_nearest_N_Å": [2.022, 2.024, 2.027]}, "charge_0": {"direction": ["[0 1 0]", null, "[1 0 0]"], "change_in_formation_energy_meV": [95, 0, -104], "mean_distance_from_Zn_to_its_4_nearest_N_Å": [2.016, 2.021, 2.026], "mean_distance_from_Hf_to_its_4_nearest_N_Å": [2.02, 2.023, 2.025]}, "charge_-1": {"direction": ["[0 1 0]", null, "[1 0 0]"], "change_in_formation_energy_meV": [138, 0, -146], "mean_distance_from_Hf_to_its_4_nearest_N_Å": [2.063, 2.068, 2.071], "mean_distance_from_Zn_to_its_4_nearest_N_Å": [2.019, 2.024, 2.028]}, "(+1/0)_above_the_valence_band_eV": [0.418, 0.404, 0.389], "(0/-1)_between_different_centres_above_the_valence_band_eV": [5.409, 5.366, 5.323]}}, "run_times": ["HSE06 relaxation and search for lower states of the perfect supercell, in the DFT code (300 atoms): 30 s on one H100.", "HSE06 relaxation and search for lower states, in the DFT code, 3 runs (300 atoms): 35 to 37 s each on one H100.", "HSE06 relaxations and searches for lower states under strain of the perfect supercell, in the DFT code, 4 runs (300 atoms): 50 to 97 s each on one H200.", "HSE06 relaxations and searches for lower states under strain, in the DFT code, 3 runs (300 atoms): 218 to 221 s each on one H100.", "DD-r²SCAN relaxation and search for lower states of the perfect supercell, in the DFT code (300 atoms): 43 s on one H200.", "DD-r²SCAN relaxation and search for lower states, in the DFT code, 3 runs (300 atoms): 46 to 54 s each on one H100.", "r²SCAN relaxation and search for lower states of the perfect supercell, in the DFT code (300 atoms): 66 s on 16 vCPUs (AMD EPYC).", "r²SCAN relaxation and search for lower states, in the DFT code, 3 runs (300 atoms): 185 to 262 s each on 16 vCPUs (AMD EPYC 9755, Intel Xeon 6975P-C)."]}